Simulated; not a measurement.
{"material": "Pm-3m ErMg(100) on Cmcm MgTi₂O₅(001)", "family": "metals on semiconductors and insulators", "design": {"substrate": "MgTi2O5", "film": "ErMg", "fit": 1}, "method": "One abrupt interface between two stoichiometric slabs in vacuum, at 0 K, with the film strained to the substrate. Indices are on the axes of each space group's standard setting. Each crystal was relaxed beforehand in r²SCAN+rVV10 in VASP. The learned potential PET-MAD ranked its faces and endings, and with D3 chose the arrangement, and but for magnetic metals and some other magnets set the film's thinning and inner displacements and each slab's far face, which DFT holds as they are. r²SCAN+rVV10 in our DFT code (PAW, 480 eV, dipole correction) relaxed up to 6 Å on each side of the interface, and the same atoms of each slab alone, for up to three pairs of endings. The values are those of the pair with the highest work of separation less the cost of its two cuts, which is the potential's less what the bare slabs gain in DFT. Band edges are those of the unstrained bulk crystals in HSE06, plus any spin–orbit shift from r²SCAN in VASP, lined up by the atoms' potentials in each slab's middle, and followed to the interface along any field there.", "check_against_measurements": {"summary": "The barriers were compared with published measurements on 249 pairs, whatever face was measured and with a pair's two barriers related by its measured gap, and were 0.45 eV off for electrons and 0.53 for holes (root mean square), with the largest misses on wide gaps. Their differences between two substrates under one metal beat predicting none, though for electrons only narrowly without the gaps of over 5 eV, but those between two metals on one substrate didn't: they were 0.44 eV off against 0.38, though 70% of those measured at 0.2 eV or more had the right sign. The works were compared with those of 62 pairs, mostly from liquid drops on ceramics or glass and then raised by 28% (the median by which the solid metals' calculated surface energies exceed their liquids' measured surface tensions), and were 0.76 J/m² too high on average, most of all on nitrides, SiC and diamond, and their differences were worse than predicting none (1.04 against 0.54 J/m²). The dipole is unchecked. Where two metals' barriers were calculated to differ by 0.65 eV or more, the measured difference was typically a third of that, so a ranking of metals is the calculation's, and may not hold in real contacts. The 25 electron barriers that were calculated at 0.6 eV or less, with 1.5 eV or more for holes, were 0.5 eV too low on average. About a fifth of the library was added after this comparison: most of its magnets, ordered alloys and semimetals, every crystal of over 24 atoms, and those with Pr, Nd or a noble gas. Eleven electron barriers with those metals, seven of them Cr's, were then 0.77 eV off, or 0.43 without Cr on BN, which was 2.2 eV too low. Three more were stopped unfinished.", "properties": {"electron barrier": {"bar": "missed, with an error in a change of substrate of 0.63 eV, against a bar of 0.40 and 1.31 for predicting no change", "least_change_taken_as_resolved": "0.65 eV"}, "hole barrier": {"bar": "missed, with an error in a change of substrate of 0.80 eV, against a bar of 0.40 and 1.71 for predicting no change", "least_change_taken_as_resolved": "0.8 eV"}}, "failed": {"a barrier's change between two metals on one substrate": "an error of 0.44 eV, against a bar of 0.40 and 0.38 for predicting no change", "work of separation": "an error in a change of 1.04 J/m², against a bar of 0.45 and 0.54 for predicting no change"}}, "known_limit": "Against measurements of liquid metals on crystals with a gap, this method's works of separation did worse than predicting no change. They are those of ideal, clean faces, and can be many times the measured ones, above all on diamond, SiC and nitrides. Where our DFT code holds a lanthanide's 4f shell in the core, it uses pslibrary's PAW files with an added f projector. That projector was set by agreement with VASP, so a repeat in VASP isn't wholly independent. Our DFT code often warns that a k-mesh, which is shifted off Γ, lacks the crystal's symmetry. For 107 bulk crystals with that warning, the HSE06 gaps were within 0.1 eV of VASP's. Its effect on the slabs is untested.", "warnings": ["The 4f electrons of Er are held in the core, as for a trivalent atom, by pslibrary's PAW files with an added f projector that was set by agreement with VASP.", "Nothing tests how far the two crystals would react in time, or whether this interface could be grown. Other faces, endings or oxygen contents can give very different values."], "caution": "Some of these results are doubtful; see the notes after them.", "substrate": {"formula": "MgTi2O5", "space_group": "Cmcm", "lattice_lengths_A": [3.732, 9.705, 9.969], "face": "(001)", "cells_in_the_ending": 1, "outer_planes_before_relaxing": "O, TiO at 0.5 Å, TiO at 1.8 Å, O at 2.3 Å", "on_the_relaxed_bare_face": "each element's outermost atom lies at a depth of 0.0 Å for O, 0.7 Å for Ti and 3.6 Å for Mg", "hse06_gap_eV": 4.45, "r2scan_rvv10_gap_without_spin_orbit_coupling_eV": 3.23, "spin_orbit_coupling_included": false, "bare_ionisation_energy_eV": 8.08, "bare_electron_affinity_eV": 3.63}, "film": {"formula": "ErMg", "space_group": "Pm-3m", "lattice_lengths_A": [3.749, 3.749, 3.749], "face": "(100)", "cells_in_the_ending": 1, "outer_planes_before_relaxing": "Er, Mg at 1.9 Å", "on_the_relaxed_bare_face": "each element's outermost atom lies at a depth of 0.0 Å for Er and 1.8 Å for Mg", "note": "The lattice lengths are the unstrained crystal's, and the bare levels the strained film's.", "bare_work_function_eV": 3.08}, "fit": "5 cells of ErMg(100) on 4 of MgTi₂O₅(001), with [010] along [100], in 72.4 Å² and 168 atoms; the film is strained by +3.6% and −0.4% in the plane and −1.8% along its normal", "values": {"electron_barrier_eV": 0.44, "hole_barrier_eV": 4.01, "work_of_separation_J_per_m2": 2.63, "shortest_distance_across_A": 2.06, "interface_dipole_eV": -0.98}, "standard_errors": {"electron_barrier_eV": 0.2, "hole_barrier_eV": 0.2, "interface_dipole_eV": 0.2}, "definitions": {"electron_barrier_eV": "The substrate's conduction edge less the Fermi level.", "hole_barrier_eV": "The Fermi level less the substrate's valence edge.", "work_of_separation_J_per_m2": "The energy to part the interface into two relaxed slabs, with the film still strained.", "shortest_distance_across_A": "The shortest distance between an atom of the substrate and one of the film.", "interface_dipole_eV": "How far joining raises the film's levels against the substrate's, from where a common vacuum level puts them.", "standard_errors": "Rough allowances for tied endings, a field in a slab, charge in r²SCAN's bands or a semimetal's gap on the k-mesh. They aren't statistical, and leave out the method's own error."}, "search": ["the learned potential PET-MAD, with D3's dispersion, relaxed 32 placings of 4 pairs of endings, and has a work of separation of 2.64 J/m² for this one", "MgTi₂O₅ ends, before relaxing and in one cell of its face, in O, TiO at 0.5 Å, TiO at 1.8 Å, O at 2.3 Å", "ErMg ends, before relaxing and in one cell of its face, in Er, Mg at 1.9 Å", "the potential has no spin, and was given Y in place of Er"], "other_endings": ["in the same DFT with MgTi₂O₅ ending in MgO, O at 1.4 Å, TiO at 1.8 Å, which ranks 0.96 J/m² behind: electron barrier 0.42 eV, hole barrier 4.03 eV, dipole +0.87 eV and work of separation 1.67 J/m², with a bare ionisation energy of 6.24 eV for MgTi₂O₅ and Er–O nearest across (its joined cell's furthest atom, of Er, moved 1.07 Å; less sure, for charge in r²SCAN's own bands)", "in the same DFT with ErMg ending in Mg, Er at 1.9 Å, which ranks 1.09 J/m² behind: electron barrier 0.50 eV, hole barrier 3.95 eV, dipole −0.54 eV and work of separation 1.55 J/m², with a bare work function of 3.58 eV for ErMg and Mg–O nearest across (its joined cell's furthest atom, of Mg, moved 1.66 Å; less sure, for charge in r²SCAN's own bands, a rearranged joined cell and the start of a reaction or of mixing)"], "bonding": "shortest distance across 2.06 Å (Er–O, the film's atom first); contacts within 1.17 times their covalent radii and 0.7 Å of both atoms' shortest: Er–O 17.9 per nm² at 2.06–2.64 Å", "structure": {"cell_A": [[3.732, 0.0, 0.0], [0.0, 19.41, 0.0], [0.0, 0.0, 48.0]], "symbols": "Mg O O Ti O O Ti O Mg O O Ti O O Ti O Mg O O Ti O O Ti O Mg O O Ti O O Ti O Mg O O Ti O O Ti O Mg O O Ti O O Ti O Mg O O Ti O O Ti O Mg O O Ti O O Ti O Mg O O Ti O O Ti O Mg O O Ti O O Ti O Mg O O Ti O O Ti O Mg O O Ti O O Ti O Mg O O Ti O O Ti O Mg O O Ti O O Ti O Mg O O Ti O O Ti O Mg O O Ti O O Ti O Mg Er Mg Er Mg Er Mg Er Mg Er Mg Er Mg Er Mg Er Mg Er Mg Er Mg Er Mg Er Mg Er Mg Er Mg Er Mg Er Mg Er Mg Er Mg Er Mg Er", "substrate_atoms": 128, "positions_from_the_learned_potential_A": [[3.73, 11.73, 7.34], [1.87, 12.33, 7.21], [3.73, 10.14, 8.43], [1.86, 13.24, 8.91], [3.73, 12.78, 9.06], [1.87, 11.48, 10.24], [0.0, 10.97, 10.31], [1.87, 14.1, 10.75], [1.87, 12.65, 12.11], [0.0, 11.82, 12.11], [1.87, 14.1, 13.47], [0.0, 11.0, 13.94], [1.87, 11.51, 13.98], [3.73, 12.75, 15.23], [1.87, 13.26, 15.27], [3.73, 10.16, 15.74], [3.73, 11.61, 17.1], [1.87, 12.44, 17.1], [3.73, 10.16, 18.46], [1.87, 13.26, 18.92], [3.73, 12.75, 18.97], [1.87, 11.51, 20.21], [0.0, 11.0, 20.25], [1.87, 14.1, 20.72], [1.87, 12.6, 22.01], [0.0, 11.76, 22.18], [1.87, 13.97, 23.41], [0.0, 10.95, 23.97], [1.87, 11.32, 24.25], [0.0, 12.71, 25.23], [1.87, 13.2, 25.27], [3.73, 10.06, 25.88], [1.87, 16.58, 7.34], [0.0, 17.18, 7.21], [1.86, 14.99, 8.43], [3.73, 18.1, 8.91], [1.86, 17.63, 9.06], [3.73, 16.34, 10.24], [1.87, 15.82, 10.31], [0.0, 18.96, 10.75], [3.73, 17.5, 12.11], [1.87, 16.67, 12.11], [3.73, 18.95, 13.47], [1.87, 15.85, 13.94], [3.73, 16.37, 13.98], [1.87, 17.6, 15.23], [3.73, 18.12, 15.27], [1.87, 15.01, 15.74], [1.87, 16.46, 17.1], [3.73, 17.29, 17.1], [1.87, 15.01, 18.46], [3.73, 18.12, 18.92], [1.87, 17.6, 18.97], [3.73, 16.37, 20.21], [1.87, 15.85, 20.25], [3.73, 18.95, 20.72], [3.73, 17.51, 22.08], [1.86, 16.68, 22.1], [3.73, 18.87, 23.54], [1.87, 15.69, 23.79], [3.73, 16.33, 24.02], [1.86, 17.71, 25.8], [3.72, 17.91, 25.32], [1.85, 15.02, 25.61], [3.73, 2.02, 7.34], [1.87, 2.63, 7.21], [3.73, 0.44, 8.43], [1.86, 3.54, 8.91], [3.73, 3.07, 9.06], [1.87, 1.78, 10.24], [0.0, 1.26, 10.31], [1.87, 4.4, 10.75], [1.87, 2.95, 12.11], [0.0, 2.12, 12.11], [1.87, 4.4, 13.47], [0.0, 1.29, 13.94], [1.87, 1.81, 13.98], [3.73, 3.04, 15.23], [1.87, 3.56, 15.27], [3.73, 0.46, 15.74], [3.73, 1.91, 17.1], [1.87, 2.74, 17.1], [3.73, 0.46, 18.46], [1.87, 3.56, 18.92], [3.73, 3.04, 18.97], [1.87, 1.81, 20.21], [0.0, 1.29, 20.25], [1.87, 4.4, 20.72], [1.87, 2.96, 22.09], [0.0, 2.1, 22.19], [1.87, 4.43, 23.56], [0.0, 1.19, 23.95], [1.87, 1.66, 24.11], [0.01, 3.04, 25.29], [1.88, 3.38, 25.16], [3.72, 0.37, 25.88], [1.87, 6.88, 7.34], [0.0, 7.48, 7.21], [1.86, 5.29, 8.43], [3.73, 8.39, 8.91], [1.86, 7.93, 9.06], [3.73, 6.63, 10.24], [1.87, 6.12, 10.31], [0.0, 9.25, 10.75], [3.73, 7.8, 12.11], [1.87, 6.97, 12.11], [3.73, 9.25, 13.47], [1.87, 6.15, 13.94], [3.73, 6.66, 13.98], [1.87, 7.9, 15.23], [3.73, 8.41, 15.27], [1.87, 5.31, 15.74], [1.87, 6.76, 17.1], [3.73, 7.59, 17.1], [1.87, 5.31, 18.46], [3.73, 8.41, 18.92], [1.87, 7.9, 18.97], [3.73, 6.66, 20.21], [1.87, 6.15, 20.25], [3.73, 9.25, 20.72], [0.0, 7.86, 22.07], [1.87, 7.04, 22.09], [3.73, 9.18, 23.56], [1.87, 6.23, 23.78], [0.0, 6.59, 23.97], [1.87, 7.57, 25.39], [0.0, 8.19, 25.3], [1.88, 4.76, 26.53], [3.71, 13.36, 40.79], [1.84, 15.3, 38.84], [3.71, 13.36, 36.94], [1.84, 15.3, 35.08], [3.71, 13.36, 33.24], [1.84, 15.27, 31.12], [3.7, 13.23, 28.8], [1.85, 16.05, 27.42], [3.71, 9.48, 40.79], [1.84, 11.42, 38.84], [3.71, 9.48, 36.94], [1.84, 11.42, 35.08], [3.71, 9.48, 33.24], [1.84, 11.38, 31.08], [3.72, 9.06, 29.32], [1.86, 10.54, 26.96], [3.71, 5.59, 40.79], [1.84, 7.53, 38.84], [3.71, 5.59, 36.94], [1.84, 7.53, 35.08], [3.71, 5.59, 33.24], [1.84, 7.63, 31.54], [3.71, 5.73, 29.95], [1.87, 6.81, 27.55], [3.71, 1.71, 40.79], [1.84, 3.65, 38.84], [3.71, 1.71, 36.94], [1.84, 3.65, 35.08], [3.71, 1.71, 33.24], [1.84, 3.6, 31.38], [3.69, 1.54, 29.7], [0.02, 3.77, 27.49], [3.71, 17.24, 40.79], [1.84, 19.18, 38.84], [3.71, 17.24, 36.94], [1.84, 19.18, 35.08], [3.71, 17.24, 33.24], [1.84, 19.16, 31.52], [3.71, 17.74, 29.39], [1.85, 0.33, 27.14]], "relaxed_positions_A": [[3.73, 11.73, 7.34], [1.87, 12.33, 7.21], [3.73, 10.14, 8.43], [1.86, 13.24, 8.91], [3.73, 12.78, 9.06], [1.87, 11.48, 10.24], [0.0, 10.97, 10.31], [1.87, 14.1, 10.75], [1.87, 12.65, 12.11], [0.0, 11.82, 12.11], [1.87, 14.1, 13.47], [0.0, 11.0, 13.94], [1.87, 11.51, 13.98], [3.73, 12.75, 15.23], [1.87, 13.26, 15.27], [3.73, 10.16, 15.74], [3.73, 11.61, 17.1], [1.87, 12.44, 17.1], [3.73, 10.16, 18.46], [1.87, 13.26, 18.92], [3.73, 12.75, 18.97], [1.87, 11.51, 20.21], [0.0, 11.0, 20.25], [1.87, 14.1, 20.72], [1.87, 12.59, 22.0], [-0.0, 11.74, 22.19], [1.87, 13.95, 23.41], [-0.0, 10.89, 23.98], [1.87, 11.28, 24.32], [-0.0, 12.68, 25.36], [1.86, 13.18, 25.24], [3.73, 10.04, 25.92], [1.87, 16.58, 7.34], [0.0, 17.18, 7.21], [1.86, 14.99, 8.43], [3.73, 18.1, 8.91], [1.86, 17.63, 9.06], [3.73, 16.34, 10.24], [1.87, 15.82, 10.31], [0.0, 18.96, 10.75], [3.73, 17.5, 12.11], [1.87, 16.67, 12.11], [3.73, 18.95, 13.47], [1.87, 15.85, 13.94], [3.73, 16.37, 13.98], [1.87, 17.6, 15.23], [3.73, 18.12, 15.27], [1.87, 15.01, 15.74], [1.87, 16.46, 17.1], [3.73, 17.29, 17.1], [1.87, 15.01, 18.46], [3.73, 18.12, 18.92], [1.87, 17.6, 18.97], [3.73, 16.37, 20.21], [1.87, 15.85, 20.25], [3.73, 18.95, 20.72], [3.73, 17.49, 22.07], [1.87, 16.64, 22.11], [3.73, 18.85, 23.52], [1.87, 15.68, 23.82], [3.73, 16.29, 24.02], [1.86, 17.68, 25.72], [3.73, 17.92, 25.27], [1.87, 14.99, 25.66], [3.73, 2.02, 7.34], [1.87, 2.63, 7.21], [3.73, 0.44, 8.43], [1.86, 3.54, 8.91], [3.73, 3.07, 9.06], [1.87, 1.78, 10.24], [0.0, 1.26, 10.31], [1.87, 4.4, 10.75], [1.87, 2.95, 12.11], [0.0, 2.12, 12.11], [1.87, 4.4, 13.47], [0.0, 1.29, 13.94], [1.87, 1.81, 13.98], [3.73, 3.04, 15.23], [1.87, 3.56, 15.27], [3.73, 0.46, 15.74], [3.73, 1.91, 17.1], [1.87, 2.74, 17.1], [3.73, 0.46, 18.46], [1.87, 3.56, 18.92], [3.73, 3.04, 18.97], [1.87, 1.81, 20.21], [0.0, 1.29, 20.25], [1.87, 4.4, 20.72], [1.87, 2.94, 22.05], [-0.0, 2.08, 22.16], [1.87, 4.43, 23.51], [0.0, 1.2, 23.94], [1.87, 1.65, 24.06], [0.0, 2.98, 25.25], [1.87, 3.38, 25.07], [3.73, 0.38, 25.89], [1.87, 6.88, 7.34], [0.0, 7.48, 7.21], [1.86, 5.29, 8.43], [3.73, 8.39, 8.91], [1.86, 7.93, 9.06], [3.73, 6.63, 10.24], [1.87, 6.12, 10.31], [0.0, 9.25, 10.75], [3.73, 7.8, 12.11], [1.87, 6.97, 12.11], [3.73, 9.25, 13.47], [1.87, 6.15, 13.94], [3.73, 6.66, 13.98], [1.87, 7.9, 15.23], [3.73, 8.41, 15.27], [1.87, 5.31, 15.74], [1.87, 6.76, 17.1], [3.73, 7.59, 17.1], [1.87, 5.31, 18.46], [3.73, 8.41, 18.92], [1.87, 7.9, 18.97], [3.73, 6.66, 20.21], [1.87, 6.15, 20.25], [3.73, 9.25, 20.72], [-0.0, 7.85, 22.04], [1.87, 7.01, 22.15], [3.73, 9.14, 23.54], [1.87, 6.23, 23.84], [-0.0, 6.47, 24.17], [1.87, 7.65, 25.45], [-0.0, 8.17, 25.34], [1.87, 4.76, 26.46], [3.73, 13.37, 40.54], [1.86, 15.31, 38.6], [3.73, 13.37, 36.7], [1.86, 15.31, 34.84], [3.73, 13.37, 33.0], [1.86, 15.31, 31.0], [3.73, 13.28, 28.8], [1.86, 16.11, 27.4], [3.73, 9.48, 40.54], [1.86, 11.42, 38.6], [3.73, 9.48, 36.7], [1.86, 11.43, 34.84], [3.73, 9.48, 33.0], [1.86, 11.35, 30.85], [3.73, 9.08, 29.17], [1.87, 10.66, 26.88], [3.73, 5.6, 40.54], [1.86, 7.54, 38.6], [3.73, 5.6, 36.7], [1.86, 7.54, 34.84], [3.73, 5.6, 33.0], [1.86, 7.63, 31.36], [3.73, 5.68, 29.83], [1.86, 6.75, 27.52], [3.73, 1.72, 40.54], [1.86, 3.66, 38.6], [3.73, 1.72, 36.7], [1.86, 3.66, 34.84], [3.73, 1.72, 33.0], [1.86, 3.61, 31.23], [3.73, 1.6, 29.55], [0.0, 3.85, 27.37], [3.73, 17.25, 40.54], [1.86, 19.19, 38.6], [3.73, 17.25, 36.7], [1.86, 19.19, 34.84], [3.73, 17.25, 33.0], [1.86, 19.17, 31.33], [3.73, 17.71, 29.3], [1.86, 0.28, 27.09]], "largest_force_eV_per_A": 0.073}, "notes_on_the_results": {"warnings": ["The Fermi level has reached r²SCAN's own conduction band, whose carriers hold it back, so the barriers are less sure. The edges are read just behind the relaxed atoms.", "The joined cell has rearranged, moving an atom of Er in ErMg by 1.9 Å, and another search could end elsewhere.", "The crystals have begun to react or mix, and the values include that. These atoms have lost at least half of their shortest bonds to their own crystal, and are bonded to the other: 1 O of MgTi₂O₅ (from Ti to Er)."]}, "run_times": ["structure search with the learned potential PET-MAD and D3 (168 atoms): 308 s on 16 vCPUs (Intel Xeon).", "r²SCAN+rVV10 potentials and edges of a bulk crystal in our DFT code (16 atoms): 15 s on 16 vCPUs (Intel Xeon).", "HSE06 band edges of a bulk crystal in our DFT code (16 atoms): 21 s on 16 vCPUs (Intel Xeon).", "r²SCAN+rVV10 relaxation of a slab in our DFT code, 7 runs (40 to 168 atoms): 52 to 1,750 s each on 16 vCPUs (Intel Xeon).", "r²SCAN+rVV10 single point of a slab in our DFT code, 7 runs (40 to 168 atoms): 37 to 592 s each on 16 vCPUs (AMD EPYC, Intel Xeon)."]}